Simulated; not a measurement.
{"series": "Ru clusters on β-Si₃N₄(0001) with 6.0 Si–H and 6.0 NH per nm²", "what_changes": "the number of atoms", "about": "These values are gathered from the members' own records, and the series may have further members that aren't given here. A pair of members is compared in the methods that have both. The methods disagree on it if two put it in opposite orders, each by more than any stated margin, and it's otherwise too close to tell if one is within that margin. Signs are counted likewise. A percentage is null where the mean size is within the margin. Agreement between methods doesn't show that they're right.", "quantities": [{"quantity": "energy per atom over the bulk metal, in eV", "methods_and_checks": ["Slab DFT in our DFT code, on the lowest flat and heaped clusters that a search with learned potentials and DFT found. Each semilocal method relaxed those, and any hybrid's or VASP's values are single points. A positive binding is a gain. One that breaks or much stretches a bond of the slab counts as reacted, and is used only where no other was found, or where most clusters react. A cluster is heaped if an atom sits on top of others, or stands over 1.2 Å above one and clearly further from the slab, so an upright one counts. Any other is called flat, and can be tilted, puckered or even three-dimensional. Either may be a saddle. This method missed our own marks against measurements. In r²SCAN+rVV10, dimers' binding on metals had a median error of 47% (0.09 eV; always guessing the measured median gives 34%), too strong in 6 of 14, with the right sign in 10 of 11 changes over 0.1 eV. Lone atoms' binding, nearly all on metals, had a median error of 26% (0.53 eV; always guessing the measured median gives 15%), too strong in 21 of 26, with the right sign in 48 of 62 changes over 0.1 eV. Whether the flat cluster of six is the lower gave the observed wetting in 50 of 59 pairs, and wrongly said 'wets' in 9 and 'does not wet' in 0, while guessing that metals alone are wetted gets 50. No nitride, silica or passivated face was among these. The search can miss a form's lowest cluster, and the slab, its mesh or a sheet's cell can be too small. A search of twice the effort from another seed, on 25 random pairs whose surface mostly stays intact, ended over 0.1 eV lower for 8 of 129 structures and as much higher for 1 (by at most 1.2 eV, or 11% of that one's binding against free atoms). It found 6 forms that the first hadn't, and missed 3. With a denser mesh (and a metal one layer thicker) or a wider sheet, the binding per atom of 12 clusters of four against free atoms moved by at most 0.09 eV (2%). Heaped less flat moved by at most 0.11 eV (10% of its mean size), but for one case whose new search missed the lowest heap, by 2.0 eV."], "members": [{"member": "2 atoms", "note": "The surface reacts, and a lower structure may well have been missed.", "r²SCAN+rVV10": 3.06, "PBEsol": 3.09, "rev-vdW-DF2": 3.07}, {"member": "3 atoms", "note": "The surface reacts, and a lower structure may well have been missed.", "r²SCAN+rVV10": 2.68, "PBEsol": 2.77, "rev-vdW-DF2": 2.81}], "agreement": {"margin": 0.04, "all methods": {"on_each_member's_sign": {"agree": 2, "disagree": 0}, "on_each_pair's_order": {"agree": 1, "disagree": 0}}, "PBEsol against r²SCAN+rVV10": {"on_each_member's_sign": {"agree": 2, "disagree": 0}, "on_each_pair's_order": {"agree": 1, "disagree": 0}, "mean_difference": 0.06, "mean_absolute_difference_as_percent_of_the_mean_size": 2.1, "mean_absolute_difference_in_changes_between_members_as_percent_of_their_mean_size": 15.8}, "rev-vdW-DF2 against r²SCAN+rVV10": {"on_each_member's_sign": {"agree": 2, "disagree": 0}, "on_each_pair's_order": {"agree": 1, "disagree": 0}, "mean_difference": 0.07, "mean_absolute_difference_as_percent_of_the_mean_size": 2.4, "mean_absolute_difference_in_changes_between_members_as_percent_of_their_mean_size": 31.6}}}]}